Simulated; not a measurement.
{"series": "Adsorption of the hydrazines on hydroxylated α-Al₂O₃(0001), with 15.3 bridging OH per nm²", "what_changes": "the alkyl groups", "about": "These values are gathered from the members' own records, and the series may have further members that aren't given here. A pair of members is compared in the methods that have both. The methods disagree on it if two put it in opposite orders, each by more than any stated margin, and it's otherwise too close to tell if one is within that margin. Signs are counted likewise. A percentage is null where the mean size is within the margin. Agreement between methods doesn't show that they're right.", "quantities": [{"quantity": "adsorption energy, in eV", "methods_and_checks": ["Plane-wave PAW DFT, with one adsorbate in a periodic slab's cell. A learned potential proposed the poses, r²SCAN+rVV10 relaxed the best, and the other functionals took its lowest structure, which they relaxed again on metals and left as it was elsewhere, so another form may be lower in them. Each value is for the lowest structure found in which the adsorbate stays whole, counted from the clean slab and the free adsorbate, and is negative for binding. A member that reacted in every start, or in effect in its lowest structure, is missing. Reactions weren't searched for and no barrier was calculated, so a member with no remark on a lower product may be only metastable too. Members can also differ in their cell, as each one's coverage shows, and unlike surfaces in their slab's thickness and in how fully they're ended."], "members": [{"member": "N2H4", "note": "0.7 per nm²; hydrogen-bonded; its class is unchecked against measurements", "r²SCAN+rVV10": -0.68, "rev-vdW-DF2": -0.66, "RPBE-D3": -0.63, "HSE06-D3": -0.68, "ωB97M-V": -0.64}, {"member": "MeNHNH2", "note": "0.7 per nm²; hydrogen-bonded; its class is unchecked against measurements", "r²SCAN+rVV10": -0.75, "rev-vdW-DF2": -0.73, "RPBE-D3": -0.72, "HSE06-D3": -0.77, "ωB97M-V": -0.72}, {"member": "Me2NNH2", "note": "0.7 per nm²; hydrogen-bonded; its class is unchecked against measurements", "r²SCAN+rVV10": -0.86, "rev-vdW-DF2": -0.84, "RPBE-D3": -0.84, "HSE06-D3": -0.89, "ωB97M-V": -0.84}, {"member": "tBuNHNH2", "note": "0.7 per nm²; hydrogen-bonded; its class is unchecked against measurements", "r²SCAN+rVV10": -0.91, "rev-vdW-DF2": -0.85, "RPBE-D3": -0.9, "HSE06-D3": -0.93, "ωB97M-V": -0.9}], "agreement": {"margin": 0.05, "all methods": {"on_each_member's_sign": {"agree": 4, "disagree": 0}, "on_each_pair's_order": {"agree": 5, "disagree": 0, "too_close_to_tell": 1}}, "rev-vdW-DF2 against r²SCAN+rVV10": {"on_each_member's_sign": {"agree": 4, "disagree": 0}, "on_each_pair's_order": {"agree": 5, "disagree": 0, "too_close_to_tell": 1}, "mean_difference": 0.03, "mean_absolute_difference_as_percent_of_the_mean_size": 3.8, "mean_absolute_difference_in_changes_between_members_as_percent_of_their_mean_size": 15.0}, "RPBE-D3 against r²SCAN+rVV10": {"on_each_member's_sign": {"agree": 4, "disagree": 0}, "on_each_pair's_order": {"agree": 5, "disagree": 0, "too_close_to_tell": 1}, "mean_difference": 0.0275, "mean_absolute_difference_as_percent_of_the_mean_size": 3.4, "mean_absolute_difference_in_changes_between_members_as_percent_of_their_mean_size": 16.3}, "HSE06-D3 against r²SCAN+rVV10": {"on_each_member's_sign": {"agree": 4, "disagree": 0}, "on_each_pair's_order": {"agree": 5, "disagree": 0, "too_close_to_tell": 1}, "mean_difference": -0.0175, "mean_absolute_difference_as_percent_of_the_mean_size": 2.2, "mean_absolute_difference_in_changes_between_members_as_percent_of_their_mean_size": 11.3}, "ωB97M-V against r²SCAN+rVV10": {"on_each_member's_sign": {"agree": 4, "disagree": 0}, "on_each_pair's_order": {"agree": 5, "disagree": 0, "too_close_to_tell": 1}, "mean_difference": 0.025, "mean_absolute_difference_as_percent_of_the_mean_size": 3.1, "mean_absolute_difference_in_changes_between_members_as_percent_of_their_mean_size": 12.5}}}]}